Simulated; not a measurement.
{"material": "Fm-3m ScS(100) on P6₃mc BeO(10-10)", "family": "metals on semiconductors and insulators", "design": {"substrate": "BeO", "film": "ScS", "fit": 1}, "method": "One abrupt interface between two stoichiometric slabs in vacuum, at 0 K, with the film strained to the substrate. Each crystal was relaxed beforehand in r²SCAN+rVV10 in VASP. The learned potential PET-MAD ranked its faces and endings, and with D3 chose the arrangement, and but for a ferromagnet set the film's thinning and inner displacements and each slab's far face, which DFT holds as they are. r²SCAN+rVV10 in our DFT code (PAW, 480 eV, dipole correction) relaxed up to 6 Å on each side of the interface, and the same atoms of each slab alone, for up to three pairs of endings. The values are those of the pair with the highest work of separation less what its two cuts cost in the potential. Band edges are those of the unstrained bulk crystals in HSE06, plus any spin–orbit shift from r²SCAN in VASP, lined up by the atoms' potentials in each slab's middle, and followed to the interface along any field there.", "check_against_measurements": {"summary": "The barriers were compared with published measurements on 249 pairs, whatever face was measured and with a pair's two barriers related by its measured gap, and were 0.45 eV off for electrons and 0.53 for holes (root mean square), with the largest misses on wide gaps. Their differences between two substrates under one metal beat predicting none, though for electrons only narrowly without the gaps of over 5 eV, but those between two metals on one substrate didn't: they were 0.44 eV off against 0.38, though 70% of those measured at 0.2 eV or more had the right sign. The works were compared with those of 62 pairs, mostly from liquid drops on ceramics or glass and then raised by 28% (the median by which the solid metals' calculated surface energies exceed their liquids' measured surface tensions), and were 0.76 J/m² too high on average, most of all on nitrides, SiC and diamond, and their differences were worse than predicting none (1.04 against 0.54 J/m²). The dipole is unchecked. Where two metals' barriers were calculated to differ by 0.65 eV or more, the measured difference was typically a third of that, so a ranking of metals is the calculation's, and may not hold in real contacts. The 25 electron barriers that were calculated at 0.6 eV or less, with 1.5 eV or more for holes, were 0.5 eV too low on average. About a fifth of the library was added after this comparison: most of its magnets, ordered alloys and semimetals, every crystal of over 24 atoms, and those with Pr, Nd or a noble gas. Eleven electron barriers with those metals, seven of them Cr's, were then 0.77 eV off, or 0.43 without Cr on BN, which was 2.2 eV too low. Three more were stopped unfinished.", "properties": {"electron barrier": {"bar": "missed, with an error in a change of substrate of 0.63 eV, against a bar of 0.40 and 1.31 for predicting no change", "least_change_taken_as_resolved": "0.65 eV"}, "hole barrier": {"bar": "missed, with an error in a change of substrate of 0.80 eV, against a bar of 0.40 and 1.71 for predicting no change", "least_change_taken_as_resolved": "0.8 eV"}}, "failed": {"a barrier's change between two metals on one substrate": "an error of 0.44 eV, against a bar of 0.40 and 0.38 for predicting no change", "work of separation": "an error in a change of 1.04 J/m², against a bar of 0.45 and 0.54 for predicting no change"}}, "warnings": ["Nothing tests whether the two crystals would react, or whether this interface could be grown. Other faces, endings or oxygen contents can give very different values."], "caution": "Some of these results are doubtful; see the notes after them.", "substrate": {"formula": "BeO", "space_group": "P6_3mc", "lattice_lengths_A": [2.689, 2.689, 4.366], "face": "(10-10)", "cells_in_the_ending": 1, "outer_planes_before_relaxing": "BeO, BeO at 0.8 Å, BeO at 2.3 Å", "hse06_gap_eV": 9.59, "spin_orbit_coupling_included": false, "bare_ionisation_energy_eV": 8.48, "bare_electron_affinity_eV": -1.11}, "film": {"formula": "ScS", "space_group": "Fm-3m", "lattice_lengths_A": [5.205, 5.205, 5.205], "face": "(100)", "cells_in_the_ending": 1, "outer_planes_before_relaxing": "ScS, ScS at 2.6 Å", "bare_work_function_eV": 2.74}, "fit": "5 cells of ScS(100) on 6 of BeO(10-10), with [001] along [1-210], in 70.4 Å² and 218 atoms; the film is strained by +3.3% and +0.7% in the plane and −0.4% along its normal", "values": {"electron_barrier_eV": 3.89, "hole_barrier_eV": 5.71, "work_of_separation_J_per_m2": 0.52, "shortest_distance_across_A": 2.39, "interface_dipole_eV": -0.04}, "standard_errors": {}, "definitions": {"electron_barrier_eV": "The substrate's conduction edge less the Fermi level.", "hole_barrier_eV": "The Fermi level less the substrate's valence edge.", "work_of_separation_J_per_m2": "The energy to part the interface into two relaxed slabs, with the film still strained.", "shortest_distance_across_A": "The shortest distance between an atom of the substrate and one of the film.", "interface_dipole_eV": "How far joining raises the film's levels against the substrate's, from where a common vacuum level puts them."}, "search": ["the learned potential PET-MAD, with D3's dispersion, relaxed 32 placings, and has a work of separation of 0.85 J/m² for this one", "BeO ends, before relaxing and in one cell of its face, in BeO, BeO at 0.8 Å, BeO at 2.3 Å", "ScS ends, before relaxing and in one cell of its face, in ScS, ScS at 2.6 Å"], "other_endings": [], "bonding": "shortest distance across 2.39 Å (S–Be, the film's atom first); contacts within 1.17 times their covalent radii and 0.7 Å of both atoms' shortest: Sc–O 2.8 per nm² at 2.44–2.47 Å, Sc–Be 2.8 per nm² at 3.00–3.06 Å", "structure": {"cell_A": [[-5.377, 0.0, 0.0], [-2.689, -13.099, 0.0], [0.0, 0.0, 40.96]], "symbols": "Be O Be O Be O Be O Be O Be O Be O Be O Be O Be O Be O Be O Be O Be O Be O Be O Be O Be O Be O Be O Be O Be O Be O Be O Be O Be O Be O Be O Be O Be O Be O Be O Be O Be O Be O Be O Be O Be O Be O Be O Be O Be O Be O Be O Be O Be O Be O Be O Be O Be O Be O Be O Be O Be O Be O Be O Be O Be O Be O Be O Be O Be O Be O Be O Be O Be O Be O Be O Be O Be O Be O Be O Be O Be O Be O Be O Be O Be O Be O Be O Be O Be O Be O Be O Sc S Sc S Sc S Sc S Sc S Sc S Sc S Sc S Sc S Sc S Sc S Sc S Sc S Sc S Sc S Sc S Sc S Sc S Sc S Sc S Sc S Sc S Sc S Sc S Sc S", "substrate_atoms": 168, "positions_from_the_learned_potential_A": [[-2.69, -4.51, 6.89], [-2.69, -5.99, 6.67], [-4.03, -6.54, 7.31], [-4.04, -8.19, 7.37], [-4.03, -4.38, 9.0], [-4.03, -6.01, 8.96], [-2.69, -6.54, 9.72], [-2.69, -8.2, 9.72], [-2.69, -4.37, 11.28], [-2.69, -6.02, 11.28], [-4.03, -6.55, 12.05], [-4.03, -8.2, 12.05], [-4.03, -4.37, 13.61], [-4.03, -6.02, 13.61], [-2.69, -6.55, 14.38], [-2.69, -8.2, 14.38], [-2.69, -4.37, 15.93], [-2.69, -6.02, 15.93], [-4.03, -6.55, 16.71], [-4.03, -8.2, 16.71], [-4.03, -4.36, 18.23], [-4.03, -6.01, 18.27], [-5.35, -6.57, 18.98], [-5.35, -8.19, 19.04], [-2.69, -4.35, 20.63], [-2.72, -6.0, 20.64], [-4.03, -6.64, 21.3], [-4.03, -8.21, 21.48], [-2.69, -0.14, 6.89], [-2.69, -1.62, 6.67], [-4.03, -2.17, 7.31], [-4.04, -3.83, 7.37], [-4.03, -0.02, 9.0], [-4.03, -1.64, 8.96], [-2.69, -2.17, 9.72], [-2.69, -3.83, 9.72], [-2.69, -0.0, 11.28], [-2.69, -1.65, 11.28], [-4.03, -2.18, 12.05], [-4.03, -3.83, 12.05], [-4.03, -0.0, 13.61], [-4.03, -1.65, 13.61], [-2.69, -2.18, 14.38], [-2.69, -3.83, 14.38], [-2.69, -0.0, 15.93], [-2.69, -1.65, 15.93], [-4.03, -2.18, 16.71], [-4.03, -3.83, 16.71], [-6.72, -13.08, 18.24], [-4.03, -1.63, 18.27], [-5.36, -2.2, 18.96], [-5.35, -3.82, 19.04], [-5.38, -13.07, 20.64], [-2.7, -1.63, 20.61], [-4.03, -2.25, 21.12], [-4.03, -3.75, 21.48], [-5.38, -4.51, 6.89], [-5.38, -5.99, 6.67], [-1.35, -6.54, 7.31], [-6.72, -8.19, 7.37], [-1.34, -4.38, 9.0], [-1.35, -6.01, 8.96], [-5.38, -6.54, 9.72], [-5.38, -8.2, 9.72], [-5.38, -4.37, 11.28], [-5.38, -6.02, 11.28], [-6.72, -6.55, 12.05], [-6.72, -8.2, 12.05], [-1.34, -4.37, 13.61], [-1.34, -6.02, 13.61], [-5.38, -6.55, 14.38], [-5.38, -8.2, 14.38], [-5.38, -4.37, 15.93], [-5.38, -6.02, 15.93], [-6.72, -6.55, 16.71], [-6.72, -8.2, 16.71], [-1.34, -4.36, 18.25], [-1.34, -6.01, 18.31], [-2.71, -6.57, 18.98], [-2.71, -8.19, 19.04], [-5.37, -4.34, 20.63], [-5.35, -6.0, 20.64], [-6.72, -6.67, 20.97], [-6.72, -8.14, 21.19], [-5.38, -0.14, 6.89], [-5.38, -1.62, 6.67], [-1.35, -2.17, 7.31], [-1.35, -3.83, 7.37], [-1.34, -0.02, 9.0], [-1.35, -1.64, 8.96], [-5.38, -2.17, 9.72], [-5.38, -3.83, 9.72], [-5.38, -0.0, 11.28], [-5.38, -1.65, 11.28], [-1.34, -2.18, 12.05], [-1.34, -3.83, 12.05], [-1.34, -0.0, 13.61], [-1.34, -1.65, 13.61], [-5.38, -2.18, 14.38], [-5.38, -3.83, 14.38], [-5.38, -0.0, 15.93], [-5.38, -1.65, 15.93], [-1.34, -2.18, 16.71], [-1.34, -3.83, 16.71], [-4.03, -13.09, 18.25], [-1.34, -1.65, 18.29], [-2.7, -2.2, 18.96], [-2.72, -3.82, 19.04], [-2.69, -13.07, 20.63], [-5.37, -1.63, 20.61], [-1.34, -2.32, 21.0], [-1.34, -3.81, 21.19], [-2.69, -8.87, 6.89], [-2.69, -10.36, 6.67], [-4.03, -10.9, 7.31], [-4.04, -12.56, 7.37], [-4.03, -8.75, 9.0], [-4.03, -10.38, 8.96], [-2.69, -10.91, 9.72], [-2.69, -12.56, 9.72], [-2.69, -8.73, 11.28], [-2.69, -10.38, 11.28], [-4.03, -10.92, 12.05], [-4.03, -12.57, 12.05], [-4.03, -8.73, 13.61], [-4.03, -10.38, 13.61], [-2.69, -10.92, 14.38], [-2.69, -12.57, 14.38], [-2.69, -8.73, 15.93], [-2.69, -10.38, 15.93], [-4.03, -10.92, 16.71], [-4.03, -12.57, 16.71], [-4.03, -8.73, 18.23], [-4.03, -10.38, 18.27], [-5.36, -10.93, 18.98], [-5.38, -12.55, 19.04], [-2.7, -8.72, 20.63], [-2.72, -10.37, 20.63], [-4.03, -11.08, 21.27], [-4.03, -12.63, 21.35], [-5.38, -8.87, 6.89], [-5.38, -10.36, 6.67], [-6.72, -10.9, 7.31], [-6.72, -12.56, 7.37], [-6.72, -8.75, 9.0], [-6.72, -10.38, 8.96], [-5.38, -10.91, 9.72], [-5.38, -12.56, 9.72], [-5.38, -8.73, 11.28], [-5.38, -10.38, 11.28], [-6.72, -10.92, 12.05], [-6.72, -12.57, 12.05], [-6.72, -8.73, 13.61], [-6.72, -10.38, 13.61], [-5.38, -10.92, 14.38], [-5.38, -12.57, 14.38], [-5.38, -8.73, 15.93], [-5.38, -10.38, 15.93], [-6.72, -10.92, 16.71], [-6.72, -12.57, 16.71], [-6.72, -8.72, 18.25], [-6.72, -10.37, 18.3], [-2.71, -10.93, 18.98], [-2.69, -12.55, 19.04], [-5.37, -8.72, 20.63], [-5.34, -10.37, 20.63], [-6.72, -11.0, 20.98], [-6.72, -12.46, 21.35], [-1.34, -0.84, 34.01], [-4.02, -0.84, 34.29], [-4.02, -0.84, 31.62], [-1.34, -0.84, 31.55], [-1.34, -0.84, 29.02], [-4.02, -0.84, 29.02], [-4.03, -0.86, 26.4], [-1.34, -0.82, 26.43], [-1.34, -0.69, 23.93], [-4.03, -0.98, 23.78], [-4.03, -3.46, 34.01], [-1.34, -3.46, 34.29], [-1.33, -3.46, 31.62], [-4.03, -3.46, 31.55], [-4.02, -3.46, 29.02], [-1.34, -3.46, 29.02], [-1.34, -3.45, 26.47], [-4.03, -3.48, 26.41], [-4.03, -3.56, 23.82], [-1.34, -3.4, 23.93], [-4.03, -8.7, 34.01], [-6.71, -8.7, 34.29], [-6.71, -8.7, 31.62], [-4.03, -8.7, 31.55], [-4.02, -8.7, 29.02], [-6.71, -8.7, 29.02], [-6.71, -8.71, 26.46], [-4.03, -8.69, 26.39], [-4.03, -8.61, 23.76], [-6.72, -8.76, 23.91], [-1.34, -6.08, 34.01], [-4.02, -6.08, 34.29], [-4.02, -6.08, 31.62], [-1.34, -6.08, 31.55], [-1.34, -6.08, 29.02], [-4.02, -6.08, 29.02], [-4.03, -6.08, 26.42], [-1.34, -6.08, 26.51], [-1.34, -6.07, 24.11], [-4.03, -6.08, 23.72], [-6.71, -11.32, 34.01], [-4.02, -11.32, 34.29], [-4.02, -11.32, 31.62], [-6.71, -11.32, 31.55], [-6.71, -11.32, 29.02], [-4.02, -11.32, 29.02], [-4.03, -11.3, 26.41], [-6.72, -11.34, 26.45], [-6.72, -11.49, 23.95], [-4.03, -11.18, 23.77]], "relaxed_positions_A": [[-2.69, -4.51, 6.89], [-2.69, -5.99, 6.67], [-4.03, -6.54, 7.31], [-4.04, -8.19, 7.37], [-4.03, -4.38, 9.0], [-4.03, -6.01, 8.96], [-2.69, -6.54, 9.72], [-2.69, -8.2, 9.72], [-2.69, -4.37, 11.28], [-2.69, -6.02, 11.28], [-4.03, -6.55, 12.05], [-4.03, -8.2, 12.05], [-4.03, -4.37, 13.61], [-4.03, -6.02, 13.61], [-2.69, -6.55, 14.38], [-2.69, -8.2, 14.38], [-2.69, -4.37, 15.93], [-2.69, -6.02, 15.93], [-4.03, -6.55, 16.71], [-4.03, -8.2, 16.71], [-4.03, -4.36, 18.26], [-4.03, -6.01, 18.26], [-5.35, -6.56, 19.02], [-5.35, -8.2, 19.03], [-2.7, -4.35, 20.67], [-2.72, -6.01, 20.64], [-4.03, -6.64, 21.38], [-4.03, -8.22, 21.46], [-2.69, -0.14, 6.89], [-2.69, -1.62, 6.67], [-4.03, -2.17, 7.31], [-4.04, -3.83, 7.37], [-4.03, -0.02, 9.0], [-4.03, -1.64, 8.96], [-2.69, -2.17, 9.72], [-2.69, -3.83, 9.72], [-2.69, -0.0, 11.28], [-2.69, -1.65, 11.28], [-4.03, -2.18, 12.05], [-4.03, -3.83, 12.05], [-4.03, -0.0, 13.61], [-4.03, -1.65, 13.61], [-2.69, -2.18, 14.38], [-2.69, -3.83, 14.38], [-2.69, -0.0, 15.93], [-2.69, -1.65, 15.93], [-4.03, -2.18, 16.71], [-4.03, -3.83, 16.71], [-6.72, -13.08, 18.27], [-4.03, -1.64, 18.26], [-5.37, -2.2, 19.0], [-5.35, -3.83, 19.03], [-5.38, -13.08, 20.65], [-2.7, -1.64, 20.61], [-4.03, -2.23, 21.22], [-4.03, -3.75, 21.45], [-5.38, -4.51, 6.89], [-5.38, -5.99, 6.67], [-1.35, -6.54, 7.31], [-6.72, -8.19, 7.37], [-1.34, -4.38, 9.0], [-1.35, -6.01, 8.96], [-5.38, -6.54, 9.72], [-5.38, -8.2, 9.72], [-5.38, -4.37, 11.28], [-5.38, -6.02, 11.28], [-6.72, -6.55, 12.05], [-6.72, -8.2, 12.05], [-1.34, -4.37, 13.61], [-1.34, -6.02, 13.61], [-5.38, -6.55, 14.38], [-5.38, -8.2, 14.38], [-5.38, -4.37, 15.93], [-5.38, -6.02, 15.93], [-6.72, -6.55, 16.71], [-6.72, -8.2, 16.71], [-1.34, -4.36, 18.29], [-1.34, -6.02, 18.29], [-2.71, -6.56, 19.02], [-2.71, -8.2, 19.03], [-5.36, -4.35, 20.67], [-5.35, -6.01, 20.64], [-6.72, -6.67, 21.03], [-6.72, -8.15, 21.19], [-5.38, -0.14, 6.89], [-5.38, -1.62, 6.67], [-1.35, -2.17, 7.31], [-1.35, -3.83, 7.37], [-1.34, -0.02, 9.0], [-1.35, -1.64, 8.96], [-5.38, -2.17, 9.72], [-5.38, -3.83, 9.72], [-5.38, -0.0, 11.28], [-5.38, -1.65, 11.28], [-1.34, -2.18, 12.05], [-1.34, -3.83, 12.05], [-1.34, -0.0, 13.61], [-1.34, -1.65, 13.61], [-5.38, -2.18, 14.38], [-5.38, -3.83, 14.38], [-5.38, -0.0, 15.93], [-5.38, -1.65, 15.93], [-1.34, -2.18, 16.71], [-1.34, -3.83, 16.71], [-4.03, -13.09, 18.27], [-1.34, -1.66, 18.27], [-2.7, -2.2, 19.01], [-2.71, -3.83, 19.03], [-2.69, -13.08, 20.65], [-5.37, -1.64, 20.61], [-1.34, -2.32, 21.11], [-1.34, -3.81, 21.19], [-2.69, -8.87, 6.89], [-2.69, -10.36, 6.67], [-4.03, -10.9, 7.31], [-4.04, -12.56, 7.37], [-4.03, -8.75, 9.0], [-4.03, -10.38, 8.96], [-2.69, -10.91, 9.72], [-2.69, -12.56, 9.72], [-2.69, -8.73, 11.28], [-2.69, -10.38, 11.28], [-4.03, -10.92, 12.05], [-4.03, -12.57, 12.05], [-4.03, -8.73, 13.61], [-4.03, -10.38, 13.61], [-2.69, -10.92, 14.38], [-2.69, -12.57, 14.38], [-2.69, -8.73, 15.93], [-2.69, -10.38, 15.93], [-4.03, -10.92, 16.71], [-4.03, -12.57, 16.71], [-4.03, -8.73, 18.26], [-4.03, -10.38, 18.26], [-5.36, -10.93, 19.01], [-5.38, -12.56, 19.02], [-2.7, -8.72, 20.66], [-2.72, -10.38, 20.62], [-4.03, -11.07, 21.31], [-4.03, -12.61, 21.3], [-5.38, -8.87, 6.89], [-5.38, -10.36, 6.67], [-6.72, -10.9, 7.31], [-6.72, -12.56, 7.37], [-6.72, -8.75, 9.0], [-6.72, -10.38, 8.96], [-5.38, -10.91, 9.72], [-5.38, -12.56, 9.72], [-5.38, -8.73, 11.28], [-5.38, -10.38, 11.28], [-6.72, -10.92, 12.05], [-6.72, -12.57, 12.05], [-6.72, -8.73, 13.61], [-6.72, -10.38, 13.61], [-5.38, -10.92, 14.38], [-5.38, -12.57, 14.38], [-5.38, -8.73, 15.93], [-5.38, -10.38, 15.93], [-6.72, -10.92, 16.71], [-6.72, -12.57, 16.71], [-6.72, -8.72, 18.29], [-6.72, -10.38, 18.28], [-2.71, -10.93, 19.01], [-2.69, -12.56, 19.02], [-5.36, -8.72, 20.66], [-5.35, -10.38, 20.62], [-6.72, -10.99, 21.05], [-6.72, -12.47, 21.3], [-1.34, -0.85, 34.07], [-4.03, -0.85, 34.35], [-4.03, -0.85, 31.69], [-1.34, -0.85, 31.62], [-1.34, -0.85, 29.08], [-4.03, -0.85, 29.08], [-4.03, -0.86, 26.43], [-1.34, -0.83, 26.53], [-1.34, -0.73, 24.04], [-4.03, -0.95, 23.79], [-4.03, -3.47, 34.07], [-1.34, -3.47, 34.35], [-1.34, -3.47, 31.69], [-4.03, -3.47, 31.62], [-4.03, -3.47, 29.08], [-1.34, -3.47, 29.08], [-1.34, -3.44, 26.5], [-4.03, -3.47, 26.5], [-4.03, -3.54, 23.92], [-1.34, -3.42, 23.96], [-4.03, -8.71, 34.07], [-6.72, -8.71, 34.35], [-6.72, -8.71, 31.69], [-4.03, -8.71, 31.62], [-4.03, -8.71, 29.08], [-6.72, -8.71, 29.08], [-6.72, -8.73, 26.5], [-4.03, -8.7, 26.47], [-4.03, -8.62, 23.86], [-6.72, -8.75, 23.95], [-1.34, -6.09, 34.07], [-4.03, -6.09, 34.35], [-4.03, -6.09, 31.69], [-1.34, -6.09, 31.62], [-1.34, -6.09, 29.08], [-4.03, -6.09, 29.08], [-4.03, -6.09, 26.45], [-1.34, -6.09, 26.57], [-1.34, -6.07, 24.16], [-4.03, -6.08, 23.7], [-6.72, -11.33, 34.07], [-4.03, -11.33, 34.35], [-4.03, -11.33, 31.69], [-6.72, -11.33, 31.62], [-6.72, -11.33, 29.08], [-4.03, -11.33, 29.08], [-4.03, -11.31, 26.45], [-6.72, -11.34, 26.54], [-6.72, -11.46, 24.07], [-4.03, -11.21, 23.77]], "largest_force_eV_per_A": 0.035}, "notes_on_the_results": {"known_limit": "Against measurements of liquid metals on crystals with a gap, this method's works of separation did worse than predicting no change. They are those of ideal, clean faces, and can be many times the measured ones, above all on diamond, SiC and nitrides. "}, "run_times": ["structure search with the learned potential PET-MAD and D3 (218 atoms): 533 s on 16 vCPUs (AMD EPYC).", "r²SCAN+rVV10 potentials and edges of a bulk crystal in our DFT code (4 atoms): 3 s on 16 vCPUs (AMD EPYC).", "HSE06 band edges of a bulk crystal in our DFT code (4 atoms): 4 s on 16 vCPUs (AMD EPYC).", "r²SCAN+rVV10 relaxation of a slab in our DFT code, 3 runs (50 to 218 atoms): 46 to 747 s each on 16 vCPUs (AMD EPYC).", "r²SCAN+rVV10 single point of a slab in our DFT code, 3 runs (50 to 218 atoms): 47 to 823 s each on 16 vCPUs (AMD EPYC, Intel Xeon)."]}